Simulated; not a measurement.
{"material": "P2₁3 RuSi(110) on Fm-3m Rb₂Se(110)", "family": "junctions of semiconductors and insulators", "design": {"substrate": "Rb2Se", "film": "RuSi", "fit": 1}, "method": "One abrupt interface between two stoichiometric slabs in vacuum, at 0 K, with the film strained to the substrate. Indices are on the axes of each space group's standard setting. Each crystal was relaxed beforehand in r²SCAN+rVV10 in VASP. The learned potential PET-MAD ranked its faces and endings, and with D3 chose the arrangement, and but for magnetic metals and some other magnets set the film's thinning and inner displacements and each slab's far face, which DFT holds as they are. r²SCAN+rVV10 in our DFT code (PAW, 480 eV, dipole correction) relaxed up to 6 Å on each side of the interface, and the same atoms of each slab alone, for up to three pairs of endings. The values are those of the pair with the highest work of separation less the cost of its two cuts, which is the potential's less what the bare slabs gain in DFT. Band edges are those of the unstrained bulk crystals in HSE06, plus any spin–orbit shift from r²SCAN in VASP, lined up by the atoms' potentials in each slab's middle, and followed to the interface along any field there.", "check_against_measurements": {"summary": "The valence offsets were compared with published measurements on 103 pairs, whatever face was measured, and the conduction offsets on 40, many of them derived from measured gaps. They were 0.91 and 0.93 eV off (root mean square). Half of the valence offsets were within 0.38 eV, but 19 missed by over 1 eV, and the worst by 3.9 eV. Sorted afterwards, those with a face that is said to be made neutral by a partly filled plane, or with a warning of a field, did no better than predicting no change, and those with a gap of over 6 eV were about 1.2 eV off. The work and the dipole are unchecked. About a fifth of the library was added after this comparison: most of its magnets, ordered alloys and semimetals, every crystal of over 24 atoms, and those with Pr, Nd or a noble gas.", "properties": {"valence offset": {"bar": "missed, with a mean error in a change of 0.92 eV, against a bar of 0.35 and 1.76 for predicting no change", "least_change_taken_as_resolved": "0.95 eV"}, "conduction offset": {"bar": "missed, with a mean error in a change of 0.70 eV, against a bar of 0.35 and 1.42 for predicting no change", "least_change_taken_as_resolved": "0.95 eV"}}}, "known_limit": "Our DFT code often warns that a k-mesh, which is shifted off Γ, lacks the crystal's symmetry. For 107 bulk crystals with that warning, the HSE06 gaps were within 0.1 eV of VASP's. Its effect on the slabs is untested.", "warnings": ["Nothing tests how far the two crystals would react in time, or whether this interface could be grown. Other faces, endings or oxygen contents can give very different values."], "caution": "Some of these results are doubtful; see the notes after them.", "substrate": {"formula": "Rb2Se", "space_group": "Fm-3m", "lattice_lengths_A": [7.993, 7.993, 7.993], "face": "(110)", "cells_in_the_ending": 1, "outer_planes_before_relaxing": "Rb₂Se, Rb₂Se at 2.8 Å", "on_the_relaxed_bare_face": "each element's outermost atom lies at a depth of 0.0 Å for Rb and 0.2 Å for Se", "hse06_gap_eV": 2.63, "r2scan_rvv10_gap_without_spin_orbit_coupling_eV": 2.12, "spin_orbit_coupling_included": true, "bare_ionisation_energy_eV": 4.11, "bare_electron_affinity_eV": 1.48}, "film": {"formula": "RuSi", "space_group": "P2_13", "lattice_lengths_A": [4.701, 4.701, 4.701], "face": "(110)", "cells_in_the_ending": 1, "outer_planes_before_relaxing": "Si, RuSi at 0.6 Å, Ru₂ at 1.4 Å, RuSi at 2.2 Å", "on_the_relaxed_bare_face": "each element's outermost atom lies at a depth of 0.0 Å for Si and 0.6 Å for Ru", "note": "The lattice lengths are the unstrained crystal's, and the bare levels the strained film's.", "hse06_gap_eV": 0.7, "r2scan_rvv10_gap_without_spin_orbit_coupling_eV": 0.3, "spin_orbit_coupling_included": true, "bare_ionisation_energy_eV": 5.53, "bare_electron_affinity_eV": 4.84}, "fit": "3 cells of RuSi(110) on 2 of Rb₂Se(110), with [1-11] along [001], in 90.3 Å² and 210 atoms; the film is strained by −1.8% and −1.8% in the plane and +1.6% along its normal", "values": {"valence_offset_eV": 2.12, "conduction_offset_eV": 0.18, "work_of_separation_J_per_m2": 0.86, "shortest_distance_across_A": 2.41, "interface_dipole_eV": 3.54, "alignment": "staggered (type II), with the lower conduction edge in Rb₂Se and the higher valence edge in RuSi"}, "standard_errors": {}, "definitions": {"valence_offset_eV": "The film's valence edge less the substrate's.", "conduction_offset_eV": "The film's conduction edge less the substrate's.", "work_of_separation_J_per_m2": "The energy to part the interface into two relaxed slabs, with the film still strained.", "shortest_distance_across_A": "The shortest distance between an atom of the substrate and one of the film.", "interface_dipole_eV": "How far joining raises the film's levels against the substrate's, from where a common vacuum level puts them."}, "search": ["the learned potential PET-MAD, with D3's dispersion, relaxed 32 placings, and has a work of separation of 0.91 J/m² for this one", "Rb₂Se ends, before relaxing and in one cell of its face, in Rb₂Se, Rb₂Se at 2.8 Å", "RuSi ends, before relaxing and in one cell of its face, in Si, RuSi at 0.6 Å, Ru₂ at 1.4 Å, RuSi at 2.2 Å", "RuSi is chiral, and the search may have laid it in either hand"], "other_endings": [], "bonding": "shortest distance across 2.41 Å (Si–Se, the film's atom first); contacts within 1.17 times their covalent radii and 0.7 Å of both atoms' shortest: Si–Se 1.1 per nm² at 2.41 Å, Ru–Se 3.3 per nm² at 2.57–2.82 Å, Si–Rb 7.7 per nm² at 3.05–3.56 Å, Ru–Rb 4.4 per nm² at 3.40–3.66 Å", "structure": {"cell_A": [[0.0, 7.993, 0.0], [-11.303, 0.0, 0.0], [0.0, 0.0, 56.0]], "symbols": "Rb Rb Se Rb Rb Se Rb Rb Se Rb Rb Se Rb Rb Se Rb Rb Se Rb Rb Se Rb Rb Se Rb Rb Se Rb Rb Se Rb Rb Se Rb Rb Se Rb Rb Se Rb Rb Se Si Ru Si Ru Ru Ru Si Si Si Ru Si Ru Ru Ru Si Si Si Ru Si Ru Ru Ru Si Si Si Ru Si Ru Ru Ru Si Si Si Ru Si Ru Ru Ru Si Si Si Ru Si Ru Ru Ru Si Si Si Ru Si Ru Ru Ru Si Si Si Ru Si Ru Ru Ru Si Si Si Ru Si Ru Ru Ru Si Si Si Ru Si Ru Ru Ru Si Si Si Ru Si Ru Ru Ru Si Si Si Ru Si Ru Ru Ru Si Si Si Ru Si Ru Ru Ru Si Si Si Ru Si Ru Ru Ru Si Si Si Ru Si Ru Ru Ru Si Si Si Ru Si Ru Ru Ru Si Si Si Ru Si Ru Ru Ru Si Si Si Ru Si Ru Ru Ru Si Si Si Ru Si Ru Ru Ru Si Si Si Ru Si Ru Ru Ru Si Si Si Ru Si Ru Ru Ru Si Si", "substrate_atoms": 42, "positions_from_the_learned_potential_A": [[-2.83, 1.88, 7.02], [-2.83, 6.1, 7.02], [-5.66, 7.99, 7.23], [-5.66, 5.97, 9.93], [-5.65, 2.02, 9.93], [-2.83, 4.0, 9.78], [-2.83, 2.0, 12.71], [-2.83, 5.99, 12.71], [-5.65, 0.0, 12.71], [-5.65, 5.99, 15.54], [-5.65, 2.0, 15.54], [-2.83, 4.0, 15.54], [-2.83, 2.0, 18.36], [-2.83, 5.99, 18.36], [-5.65, 0.0, 18.36], [-5.67, 6.03, 21.58], [-5.66, 2.18, 20.91], [-2.82, 3.99, 21.18], [-3.1, 1.36, 23.65], [-2.17, 5.63, 24.04], [-5.84, 7.84, 24.76], [-8.48, 1.88, 7.02], [-8.48, 6.1, 7.02], [-0.01, 7.99, 7.23], [-0.0, 5.97, 9.93], [-0.0, 2.02, 9.93], [-8.49, 4.0, 9.78], [-8.48, 2.0, 12.71], [-8.48, 5.99, 12.71], [0.0, 0.0, 12.71], [0.0, 5.99, 15.54], [0.0, 2.0, 15.54], [-8.48, 4.0, 15.54], [-8.48, 2.0, 18.36], [-8.48, 5.99, 18.36], [0.0, 0.0, 18.36], [-11.22, 6.07, 21.11], [-11.26, 2.12, 21.11], [-8.45, 4.07, 21.12], [-8.2, 1.96, 23.77], [-9.0, 5.27, 24.26], [-11.1, 0.44, 24.09], [-10.87, 2.56, 48.98], [-9.34, 0.77, 48.46], [-0.28, 7.95, 48.35], [-9.98, 6.16, 47.71], [-9.11, 3.44, 47.56], [-0.09, 1.94, 46.73], [-0.05, 4.36, 46.98], [-9.82, 0.0, 46.21], [-8.92, 5.25, 45.75], [-7.5, 3.38, 45.15], [-9.73, 2.64, 45.15], [-0.55, 3.4, 44.34], [-10.93, 0.72, 44.23], [-9.47, 4.63, 43.45], [-1.93, 1.66, 43.45], [-7.95, 2.62, 42.88], [-10.78, 2.61, 42.36], [-9.41, 0.72, 41.78], [-0.32, 7.92, 41.78], [-2.43, 0.72, 40.97], [-9.03, 3.38, 40.88], [-0.06, 1.97, 40.07], [-0.05, 4.32, 40.07], [-9.83, 7.95, 39.5], [-1.36, 7.94, 38.98], [-7.53, 3.39, 38.4], [-9.74, 2.59, 38.4], [-0.55, 3.39, 37.59], [-10.92, 0.71, 37.51], [-9.47, 4.63, 36.69], [-1.93, 1.66, 36.69], [-7.95, 2.62, 36.12], [-10.78, 2.61, 35.6], [-9.41, 0.72, 35.03], [-0.32, 7.92, 35.02], [-2.43, 0.72, 34.21], [-9.03, 3.38, 34.13], [-0.06, 1.97, 33.31], [-0.05, 4.32, 33.32], [-9.83, 7.95, 32.74], [-1.36, 7.94, 32.22], [-7.53, 3.39, 31.65], [-9.74, 2.59, 31.64], [-0.55, 3.39, 30.87], [-10.94, 0.72, 30.75], [-9.46, 4.61, 29.97], [-1.96, 1.62, 29.98], [-7.95, 2.66, 29.38], [-10.85, 2.55, 28.86], [-9.43, 0.73, 28.3], [-0.38, 7.92, 28.09], [-2.51, 0.77, 27.52], [-9.17, 3.37, 27.44], [-0.11, 1.94, 26.49], [-0.04, 4.29, 26.73], [-9.89, 7.88, 26.08], [-3.34, 5.23, 48.98], [-1.8, 3.43, 48.46], [-4.05, 2.62, 48.35], [-2.44, 0.84, 47.71], [-1.58, 6.1, 47.56], [-3.85, 4.61, 46.73], [-3.81, 7.03, 46.98], [-2.28, 2.67, 46.21], [-1.38, 7.92, 45.75], [-11.27, 6.05, 45.15], [-2.2, 5.3, 45.15], [-4.32, 6.06, 44.34], [-3.39, 3.39, 44.23], [-1.94, 7.29, 43.45], [-5.7, 4.32, 43.45], [-0.41, 5.28, 42.88], [-3.24, 5.28, 42.36], [-1.87, 3.39, 41.78], [-4.09, 2.59, 41.78], [-6.2, 3.39, 40.97], [-1.5, 6.04, 40.88], [-3.82, 4.63, 40.07], [-3.82, 6.99, 40.07], [-2.29, 2.62, 39.5], [-5.12, 2.61, 38.98], [-11.29, 6.05, 38.4], [-2.21, 5.26, 38.4], [-4.32, 6.05, 37.59], [-3.38, 3.38, 37.51], [-1.94, 7.29, 36.69], [-5.7, 4.32, 36.69], [-0.41, 5.28, 36.12], [-3.24, 5.28, 35.6], [-1.87, 3.39, 35.03], [-4.09, 2.59, 35.02], [-6.2, 3.39, 34.21], [-1.5, 6.04, 34.13], [-3.82, 4.63, 33.31], [-3.82, 6.99, 33.32], [-2.29, 2.62, 32.74], [-5.12, 2.61, 32.22], [-11.29, 6.05, 31.65], [-2.21, 5.26, 31.64], [-4.34, 6.06, 30.86], [-3.4, 3.38, 30.77], [-1.94, 7.27, 29.95], [-5.73, 4.29, 29.94], [-0.38, 5.31, 29.36], [-3.26, 5.23, 28.93], [-1.86, 3.38, 28.4], [-4.14, 2.55, 28.13], [-6.29, 3.44, 27.55], [-1.59, 5.99, 27.43], [-3.85, 4.55, 26.7], [-3.79, 6.92, 26.78], [-2.31, 2.77, 26.2], [-7.1, 7.89, 48.98], [-5.57, 6.1, 48.46], [-7.81, 5.29, 48.35], [-6.21, 3.5, 47.71], [-5.34, 0.77, 47.56], [-7.62, 7.27, 46.73], [-7.58, 1.7, 46.98], [-6.05, 5.33, 46.21], [-5.15, 2.59, 45.75], [-3.73, 0.72, 45.15], [-5.96, 7.96, 45.15], [-8.09, 0.74, 44.34], [-7.16, 6.05, 44.23], [-5.71, 1.97, 43.45], [-9.47, 6.99, 43.45], [-4.18, 7.95, 42.88], [-7.01, 7.94, 42.36], [-5.64, 6.05, 41.78], [-7.86, 5.26, 41.78], [-9.97, 6.05, 40.97], [-5.26, 0.71, 40.88], [-7.59, 7.29, 40.07], [-7.58, 1.66, 40.07], [-6.06, 5.28, 39.5], [-8.89, 5.28, 38.98], [-3.76, 0.72, 38.4], [-5.98, 7.92, 38.4], [-8.09, 0.72, 37.59], [-7.15, 6.04, 37.51], [-5.71, 1.97, 36.69], [-9.47, 6.99, 36.69], [-4.18, 7.95, 36.12], [-7.01, 7.94, 35.6], [-5.64, 6.05, 35.03], [-7.86, 5.26, 35.02], [-9.97, 6.05, 34.21], [-5.26, 0.71, 34.13], [-7.59, 7.29, 33.31], [-7.58, 1.66, 33.32], [-6.06, 5.28, 32.74], [-8.89, 5.28, 32.22], [-3.76, 0.72, 31.65], [-5.98, 7.92, 31.64], [-8.1, 0.72, 30.84], [-7.16, 6.04, 30.76], [-5.69, 1.92, 29.92], [-9.51, 6.96, 29.93], [-4.17, 0.0, 29.32], [-7.03, 7.93, 28.86], [-5.65, 6.1, 28.33], [-7.9, 5.27, 28.14], [-10.03, 6.09, 27.56], [-5.38, 0.7, 27.29], [-7.61, 7.28, 26.55], [-7.64, 1.65, 26.89], [-6.05, 5.31, 26.12]], "relaxed_positions_A": [[-2.83, 1.88, 7.02], [-2.83, 6.1, 7.02], [-5.66, 7.99, 7.23], [-5.66, 5.97, 9.93], [-5.65, 2.02, 9.93], [-2.83, 4.0, 9.78], [-2.83, 2.0, 12.71], [-2.83, 5.99, 12.71], [-5.65, 0.0, 12.71], [-5.65, 5.99, 15.54], [-5.65, 2.0, 15.54], [-2.83, 4.0, 15.54], [-2.83, 2.0, 18.36], [-2.83, 5.99, 18.36], [-5.65, 0.0, 18.36], [-5.63, 5.79, 22.2], [-5.64, 2.17, 20.93], [-2.77, 4.01, 21.14], [-3.08, 1.29, 23.54], [-1.91, 5.54, 24.06], [-5.77, 7.97, 24.86], [-8.48, 1.88, 7.02], [-8.48, 6.1, 7.02], [-0.01, 7.99, 7.23], [-0.0, 5.97, 9.93], [-0.0, 2.02, 9.93], [-8.49, 4.0, 9.78], [-8.48, 2.0, 12.71], [-8.48, 5.99, 12.71], [0.0, 0.0, 12.71], [0.0, 5.99, 15.54], [0.0, 2.0, 15.54], [-8.48, 4.0, 15.54], [-8.48, 2.0, 18.36], [-8.48, 5.99, 18.36], [0.0, 0.0, 18.36], [-11.19, 6.13, 21.12], [-11.26, 2.15, 21.15], [-8.44, 4.06, 21.09], [-8.19, 1.9, 23.72], [-9.16, 5.13, 24.27], [-11.12, 0.47, 24.12], [-10.89, 2.54, 48.97], [-9.36, 0.74, 48.45], [-0.3, 7.93, 48.34], [-10.0, 6.14, 47.7], [-9.13, 3.41, 47.55], [-0.11, 1.92, 46.72], [-0.07, 4.34, 46.97], [-9.84, -0.02, 46.2], [-8.94, 5.23, 45.74], [-7.52, 3.36, 45.14], [-9.75, 2.61, 45.14], [-0.58, 3.38, 44.33], [-10.95, 0.7, 44.22], [-9.5, 4.6, 43.44], [-1.95, 1.63, 43.44], [-7.97, 2.6, 42.87], [-10.8, 2.59, 42.35], [-9.43, 0.7, 41.78], [-0.35, 7.9, 41.77], [-2.46, 0.7, 40.96], [-9.05, 3.35, 40.88], [-0.08, 1.94, 40.06], [-0.07, 4.3, 40.07], [-9.85, 7.92, 39.49], [-1.38, 7.91, 38.97], [-7.55, 3.36, 38.4], [-9.77, 2.57, 38.39], [-0.57, 3.36, 37.59], [-10.94, 0.69, 37.5], [-9.5, 4.6, 36.68], [-1.95, 1.63, 36.69], [-7.97, 2.6, 36.11], [-10.8, 2.59, 35.59], [-9.43, 0.7, 35.02], [-0.35, 7.9, 35.02], [-2.46, 0.7, 34.21], [-9.05, 3.35, 34.12], [-0.08, 1.94, 33.31], [-0.07, 4.3, 33.31], [-9.85, 7.92, 32.73], [-1.38, 7.91, 32.22], [-7.55, 3.36, 31.64], [-9.77, 2.57, 31.64], [-0.57, 3.36, 30.86], [-10.95, 0.69, 30.77], [-9.48, 4.6, 29.96], [-2.0, 1.6, 29.97], [-7.96, 2.62, 29.35], [-10.85, 2.51, 28.88], [-9.45, 0.66, 28.32], [-0.41, 7.9, 28.08], [-2.55, 0.72, 27.52], [-9.2, 3.3, 27.44], [-0.13, 1.93, 26.51], [-0.1, 4.25, 26.73], [-9.86, 7.84, 26.07], [-3.36, 5.2, 48.97], [-1.82, 3.41, 48.45], [-4.07, 2.6, 48.34], [-2.47, 0.81, 47.7], [-1.6, 6.08, 47.55], [-3.88, 4.58, 46.72], [-3.84, 7.0, 46.97], [-2.31, 2.64, 46.2], [-1.41, 7.89, 45.74], [-11.29, 6.02, 45.14], [-2.22, 5.27, 45.14], [-4.34, 6.04, 44.33], [-3.41, 3.36, 44.22], [-1.96, 7.27, 43.44], [-5.72, 4.3, 43.44], [-0.43, 5.26, 42.87], [-3.26, 5.25, 42.35], [-1.9, 3.36, 41.78], [-4.11, 2.57, 41.77], [-6.22, 3.36, 40.96], [-1.52, 6.02, 40.88], [-3.85, 4.6, 40.06], [-3.84, 6.96, 40.07], [-2.32, 2.6, 39.49], [-5.15, 2.59, 38.97], [-11.32, 6.03, 38.4], [-2.23, 5.23, 38.39], [-4.34, 6.03, 37.59], [-3.4, 3.35, 37.5], [-1.96, 7.27, 36.68], [-5.72, 4.3, 36.69], [-0.43, 5.26, 36.11], [-3.26, 5.25, 35.59], [-1.9, 3.36, 35.02], [-4.11, 2.57, 35.02], [-6.22, 3.36, 34.21], [-1.52, 6.02, 34.12], [-3.85, 4.6, 33.31], [-3.84, 6.96, 33.31], [-2.32, 2.6, 32.73], [-5.15, 2.59, 32.22], [-11.32, 6.03, 31.64], [-2.23, 5.23, 31.64], [-4.35, 6.03, 30.84], [-3.41, 3.36, 30.77], [-1.94, 7.26, 29.96], [-5.78, 4.28, 29.92], [-0.41, 5.26, 29.34], [-3.3, 5.2, 28.9], [-1.9, 3.32, 28.37], [-4.18, 2.54, 28.13], [-6.34, 3.38, 27.54], [-1.63, 5.98, 27.45], [-3.88, 4.58, 26.66], [-3.84, 6.93, 26.67], [-2.39, 2.7, 26.16], [-7.13, 7.87, 48.97], [-5.59, 6.07, 48.45], [-7.84, 5.26, 48.34], [-6.23, 3.47, 47.7], [-5.37, 0.75, 47.55], [-7.64, 7.25, 46.72], [-7.6, 1.67, 46.97], [-6.07, 5.31, 46.2], [-5.18, 2.56, 45.74], [-3.76, 0.7, 45.14], [-5.99, 7.94, 45.14], [-8.11, 0.71, 44.33], [-7.18, 6.03, 44.22], [-5.73, 1.94, 43.44], [-9.49, 6.96, 43.44], [-4.2, 7.92, 42.87], [-7.03, 7.91, 42.35], [-5.66, 6.03, 41.78], [-7.88, 5.23, 41.77], [-9.99, 6.03, 40.96], [-5.29, 0.69, 40.88], [-7.61, 7.27, 40.06], [-7.61, 1.63, 40.07], [-6.08, 5.26, 39.49], [-8.91, 5.25, 38.97], [-3.78, 0.7, 38.4], [-6.0, 7.9, 38.39], [-8.11, 0.7, 37.59], [-7.17, 6.02, 37.5], [-5.73, 1.94, 36.68], [-9.49, 6.96, 36.69], [-4.2, 7.92, 36.11], [-7.03, 7.91, 35.59], [-5.66, 6.03, 35.02], [-7.88, 5.23, 35.02], [-9.99, 6.03, 34.21], [-5.29, 0.69, 34.12], [-7.61, 7.27, 33.31], [-7.61, 1.63, 33.31], [-6.08, 5.26, 32.73], [-8.91, 5.25, 32.22], [-3.78, 0.7, 31.64], [-6.0, 7.9, 31.64], [-8.11, 0.7, 30.85], [-7.18, 6.02, 30.77], [-5.72, 1.92, 29.94], [-9.53, 6.93, 29.94], [-4.18, -0.04, 29.31], [-7.07, 7.9, 28.85], [-5.7, 6.05, 28.32], [-7.94, 5.22, 28.1], [-10.09, 6.03, 27.52], [-5.4, 0.66, 27.34], [-7.61, 7.23, 26.5], [-7.68, 1.61, 26.86], [-6.11, 5.24, 26.1]], "largest_force_eV_per_A": 0.053}, "notes_on_the_results": {"warnings": ["Alone, the slab of RuSi has states deep in its gap, as a face that isn't fully reconstructed does. Its bare levels, the dipole and the work may therefore be far from a real surface's, and so may the line-up where the crystals hardly bond."]}, "run_times": ["structure search with the learned potential PET-MAD and D3 (210 atoms): 494 s on 16 vCPUs (AMD EPYC).", "r²SCAN+rVV10 potentials and edges of a bulk crystal in our DFT code, 2 runs (3 to 8 atoms): 5 to 6 s each on 16 vCPUs (AMD EPYC).", "HSE06 band edges of a bulk crystal in our DFT code, 2 runs (3 to 8 atoms): 5 to 9 s each on 16 vCPUs (AMD EPYC).", "r²SCAN+rVV10 relaxation of a slab in our DFT code, 3 runs (42 to 210 atoms): 23 to 1,482 s each on 16 vCPUs (Intel Xeon).", "r²SCAN+rVV10 single point of a slab in our DFT code, 3 runs (42 to 210 atoms): 19 to 454 s each on 16 vCPUs (AMD EPYC, Intel Xeon)."]}